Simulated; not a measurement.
{"property": "cleavage with guests", "host": "Cu", "host_structure": "fcc", "plane": "(1 1 1)", "guest": "H between sites", "coverage": "2.01 per nm², which is 1 in 9 of the plane's own cells", "series": ["The cleavage of fcc Cu on (1 1 1), with guests between sites, 1 in 9 cells", "The cleavage of fcc Cu on (1 1 1), with H between sites"], "definition": "The guests lie in an ordered sheet at the cut. The work of separation is the energy to part the crystal at a cut, per unit area, and so is the sum of the two new faces' energies. The rigid one moves the two sides apart with no atom relaxed, and the traction is its slope with the opening. The relaxed work's change for each guest is the guest's energy on the new face less that in the crystal, which is the segregation energy in Rice and Wang's theory of embrittlement. A negative one weakens the crystal. The number of guests is fixed, as in a fast fracture, and every cell is neutral. The relaxed work takes them from their lowest form in the crystal to their lowest on a face, and the rigid one parts the crystal as it has relaxed around them. The rigid values are those of one cut. The cut one layer further along, or one that leaves the guests on the other half, can be weaker. Other defects of the same atoms in the crystal, such as a guest on a host atom's site, with that atom pushed out, weren't searched, and may be lower. The z axis is the plane's normal, so a slab's upper face is (1 1 1).", "method": "r²SCAN in VASP 6.6.1 (a patched build), on 63 sites that are 14.4 Å thick, in a cell of 7.58 × 7.58 Å at 60°, with about 12.5 Å of vacuum once they're apart. The learned potential PET-MAD ranked the plane's cuts, of which r²SCAN's lowest was taken, and searched the clean faces for a reconstruction in this cell. It then relaxed the guest from a grid over the faces and from just under them, and from the crystal's empty spheres near the cut, in 140 relaxations. r²SCAN relaxed the lowest forms, and every value and structure here is DFT's. In the crystal the plane's lattice and the cell's lean were held, and its height relaxed on the coarser mesh, so the traction at no opening isn't quite zero. The guest was given no moment of its own in its relaxations. Proposed forms in which a layer peels off, or a whole dense plane of a clean face slides onto other sites, were left out, since in a metastable crystal they begin another phase. The slab's middle, with 9 of its atoms, was held as in the crystal. The rest was relaxed on 16 k-points, and the energy is on 48 k-points, with Methfessel–Paxton smearing of 0.3 eV and, where its faces differ, a dipole correction. A relaxation had that only if the slab has a gap and its two vacuum levels differ by over 1 eV. The closed cell has the same points in the plane, and its cut was opened by lengthening its third vector, with fewer points along that as it opens, which can move the curve's tail by up to 3% of the work. All values are from plane waves to 600 eV and the PAW datasets Cu_GW and H_GW. Stresses were corrected for the basis's Pulay stress. The clean cells were run without spin. PBEsol, RPBE and r²SCAN+rVV10 repeated the key energies, and the traction at r²SCAN's peak, as single points on its structures, strained to their own lattices, but for r²SCAN+rVV10, which is on r²SCAN's. The other functionals had the starting moments of r²SCAN's magnetic states, and tried no others. Bader's charges are from critic2. Neighbours are listed out to 3.08 Å, or to 1.22 times the nearest one's distance if that is more, and gaps are those on the k-mesh. There is no spin–orbit coupling, zero-point motion or temperature.", "known_errors": "On the cases calculated so far, the main method passed its check against published measurements, most of them taken from abstracts or at second hand: against hydrogen's measured heats of adsorption on metals, less those of solution, the sign was right in 16 of 16. The size was off by 27% (0.19 eV) at the median of 16, and typically 1.3 times the measured one, and the order was right in 96% of the pairs whose measurements differ by over 30%. In a few tests, a finer k-mesh, a thicker slab or single points in a second code, our DFT code, moved a guest's change in the relaxed work by about 0.01 eV, or under 1% of its cell's work. A harder search of 9 random cases moved none by over 0.01 eV. Those forms are included, but a face, or a guest on a site, may have a lower one too. The changes in the rigid work and the traction depend far more on the guest's form, and on how it lies to the cut: with N in AlN, two equally low forms give the first as 0.0 and −1.0 eV. ", "change_in_the_relaxed_work_eV_per_guest": {"r2SCAN": -0.77, "PBEsol": -0.67, "RPBE": -0.64, "r2SCAN+rVV10": -0.76}, "agreement_on_that_change": "The methods agree on the sign. They span 0.13 eV, or 18% of their mean size.", "change_in_the_relaxed_work_percent": {"r2SCAN": -7.9, "PBEsol": -6.6, "RPBE": -8.7, "r2SCAN+rVV10": -6.6}, "change_in_the_rigid_work_eV_per_guest": {"r2SCAN": -0.66, "PBEsol": -0.57, "RPBE": -0.52, "r2SCAN+rVV10": -0.64}, "change_in_the_peak_traction_percent": {"r2SCAN": -5.0, "PBEsol": -3.4, "RPBE": -3.6, "r2SCAN+rVV10": -4.4}, "agreement_on_the_traction's_change": "The methods agree on the sign. They span 1.6 percentage points, or 39% of their mean size.", "relaxed_work_of_separation_J_per_m2": {"with_guests": {"r2SCAN": 2.9, "PBEsol": 3.07, "RPBE": 2.03, "r2SCAN+rVV10": 3.48}, "clean": {"r2SCAN": 3.14, "PBEsol": 3.29, "RPBE": 2.23, "r2SCAN+rVV10": 3.73}}, "peak_traction_GPa": {"with_guests": {"r2SCAN": 21.1, "PBEsol": 22.9, "RPBE": 16.7, "r2SCAN+rVV10": 23.0}, "clean": {"r2SCAN": 22.2, "PBEsol": 23.7, "RPBE": 17.3, "r2SCAN+rVV10": 24.0}}, "cut": {"bonds_broken_in_the_cell": "27 Cu–Cu of 2.53 Å", "outermost_atoms": "9 Cu on both faces", "gap_between_its_atomic_planes_ang": 2.06}, "perfect_crystal_r2SCAN": {"space_group": "Fm-3m (225)", "conventional_cell_to_which_the_indices_refer": {"a_ang": 3.573}, "atoms": [{"element": "Cu", "neighbours_ang": "12 Cu at 2.527", "bader_charge_e": 0.0}]}, "guest_in_the_crystal_r2SCAN": {"distance_from_the_cut's_middle_ang": 0.0, "neighbours_ang": "6 Cu at 1.827", "bader_charge_e": -0.27, "expansion_along_the_normal_ang": 0.02, "starts_on_the_coarser_mesh": [{"start": "one of the search's", "ended": "as the one given"}, {"start": "one of the search's", "energy_eV": 0.21, "distance_from_the_cut's_middle_ang": 0.5, "neighbours_ang": "4 Cu at 1.639, 6 Cu at 2.966, 3 Cu at 2.978, 3 Cu at 3.013"}, {"start": "a shake of the best", "energy_eV": 0.0}], "structure": {"cell_ang": [[7.58, 0.0, 0.0], [3.79, 6.565, 0.0], [-1.263, 0.729, 14.464]], "atoms_ang": ["Cu 1.238 0.716 1.050", "Cu 2.527 1.460 3.114", "Cu 3.792 2.190 5.166", "Cu 5.056 2.920 7.225", "Cu 6.318 3.648 9.289", "Cu 7.583 4.379 11.350", "Cu 8.845 5.116 13.413", "Cu 2.527 2.949 1.050", "Cu 3.792 3.648 3.099", "Cu 5.053 4.378 5.163", "Cu 6.318 5.105 7.225", "Cu 7.581 5.835 9.285", "Cu 8.845 6.565 11.344", "Cu 10.101 7.290 13.413", "Cu 3.792 5.106 1.023", "Cu 5.055 5.835 3.099", "Cu 6.318 6.564 5.166", "Cu 7.583 7.294 7.225", "Cu 8.846 8.025 9.285", "Cu 10.108 8.752 11.350", "Cu 11.345 9.498 13.399", "Cu 3.818 0.715 1.049", "Cu 5.055 1.462 3.098", "Cu 6.317 2.188 5.162", "Cu 7.580 2.919 7.223", "Cu 8.845 3.649 9.282", "Cu 10.107 4.378 11.349", "Cu 11.371 5.107 13.424", "Cu 5.062 2.924 1.035", "Cu 6.317 3.648 3.104", "Cu 7.581 4.379 5.162", "Cu 8.845 5.108 7.223", "Cu 10.109 5.835 9.285", "Cu 11.370 6.566 11.349", "Cu 12.635 7.264 13.398", "Cu 6.317 5.098 1.035", "Cu 7.580 5.835 3.098", "Cu 8.844 6.566 5.159", "Cu 10.107 7.294 7.223", "Cu 11.370 8.024 9.282", "Cu 12.635 8.754 11.334", "Cu 13.925 9.498 13.398", "Cu 6.318 0.732 1.023", "Cu 7.581 1.462 3.099", "Cu 8.843 2.190 5.166", "Cu 10.108 2.919 7.224", "Cu 11.373 3.648 9.288", "Cu 12.635 4.377 11.354", "Cu 13.899 5.107 13.425", "Cu 7.572 2.924 1.035", "Cu 8.842 3.647 3.099", "Cu 10.107 4.379 5.160", "Cu 11.371 5.107 7.224", "Cu 12.635 5.835 9.288", "Cu 13.900 6.566 11.349", "Cu 15.170 7.290 13.412", "Cu 8.843 5.106 1.023", "Cu 10.107 5.837 3.093", "Cu 11.370 6.565 5.160", "Cu 12.634 7.294 7.224", "Cu 13.899 8.024 9.282", "Cu 15.162 8.751 11.349", "Cu 16.425 9.482 13.425", "H 2.528 1.460 -0.008"]}}, "guest_on_a_face_r2SCAN": {"face": "upper", "height_over_the_host's_outermost_atom_ang": 0.92, "neighbours_ang": "3 Cu at 1.724", "bader_charge_e": -0.3, "work_function_eV": 4.84, "starts_on_the_coarser_mesh": [{"start": "one of the search's", "ended": "as the one given"}, {"start": "one of the search's", "energy_eV": 0.0}, {"start": "a shake of the best", "energy_eV": 0.0}], "structure": {"cell_ang": [[7.58, 0.0, 0.0], [3.79, 6.565, 0.0], [0.0, 0.0, 24.9]], "atoms_ang": ["Cu 1.264 0.730 6.288", "Cu 2.527 1.459 8.333", "Cu 3.792 2.189 10.384", "Cu 5.054 2.918 12.439", "Cu 6.317 3.647 14.499", "Cu 7.584 4.379 16.547", "Cu 8.844 5.106 18.586", "Cu 2.527 2.918 6.288", "Cu 3.791 3.647 8.332", "Cu 5.054 4.377 10.382", "Cu 6.317 5.106 12.439", "Cu 7.584 5.834 14.494", "Cu 8.828 6.574 16.566", "Cu 10.108 7.294 18.586", "Cu 3.790 5.106 6.292", "Cu 5.054 5.835 8.332", "Cu 6.317 6.564 10.384", "Cu 7.581 7.294 12.439", "Cu 8.847 8.021 14.494", "Cu 10.108 8.749 16.547", "Cu 11.360 9.489 18.577", "Cu 3.791 0.730 6.288", "Cu 5.054 1.459 8.332", "Cu 6.317 2.188 10.382", "Cu 7.581 2.918 12.439", "Cu 8.845 3.651 14.494", "Cu 10.108 4.358 16.566", "Cu 11.371 5.106 18.586", "Cu 5.055 2.918 6.290", "Cu 6.317 3.647 8.333", "Cu 7.581 4.377 10.382", "Cu 8.844 5.106 12.439", "Cu 10.108 5.835 14.523", "Cu 11.387 6.574 16.566", "Cu 12.633 7.294 18.634", "Cu 6.317 5.106 6.290", "Cu 7.580 5.835 8.332", "Cu 8.844 6.565 10.381", "Cu 10.108 7.294 12.439", "Cu 11.368 8.021 14.494", "Cu 12.633 8.754 16.535", "Cu 13.898 9.484 18.634", "Cu 6.317 0.729 6.292", "Cu 7.581 1.459 8.332", "Cu 8.843 2.189 10.384", "Cu 10.108 2.918 12.439", "Cu 11.370 3.651 14.494", "Cu 12.631 4.379 16.547", "Cu 13.898 5.094 18.577", "Cu 7.580 2.918 6.290", "Cu 8.844 3.647 8.332", "Cu 10.108 4.376 10.381", "Cu 11.371 5.106 12.439", "Cu 12.631 5.834 14.494", "Cu 13.898 6.564 16.535", "Cu 15.162 7.294 18.634", "Cu 8.845 5.106 6.292", "Cu 10.108 5.835 8.334", "Cu 11.371 6.565 10.381", "Cu 12.634 7.294 12.439", "Cu 13.898 8.024 14.496", "Cu 15.162 8.754 16.535", "Cu 16.435 9.489 18.577", "H 2.527 1.459 19.552"]}}, "clean_slab_r2SCAN": {"work_function_eV": 4.85, "largest_move_from_the_crystal's_sites_ang": 0.03}, "rigid_opening_with_guests_r2SCAN": {"columns": ["opening_ang", "energy_J_per_m2", "traction_GPa"], "rows": ["0 | 0.0 | -0.3", "0.25 | 0.264 | 17.7", "0.45 | 0.664 | 21.1", "0.65 | 1.081 | 20.1", "0.9 | 1.542 | 16.7", "1.4 | 2.193 | 9.75", "2.2 | 2.692 | 3.66", "apart | 2.938 | –"]}, "rigid_opening_clean_r2SCAN": {"columns": ["opening_ang", "energy_J_per_m2", "traction_GPa"], "rows": ["0 | 0.0 | -0.07", "0.25 | 0.28 | 18.7", "0.45 | 0.7 | 22.2", "0.65 | 1.139 | 21.2", "0.9 | 1.626 | 17.6", "1.4 | 2.322 | 10.6", "2.2 | 2.87 | 4.23", "apart | 3.15 | –"]}, "run_times": ["r²SCAN relaxation of the crystal, in VASP (1 atoms): 227 s on 16 vCPUs (AMD EPYC).", "a search of cuts and their faces on the learned potential PET-MAD (7 atoms): 66 s on 16 vCPUs (Intel Xeon).", "r²SCAN relaxation of a slab, in VASP (7 atoms): 104 s on 16 vCPUs (AMD EPYC).", "r²SCAN relaxation of a slab, from a shake, in VASP (7 atoms): 236 s on 16 vCPUs (AMD EPYC).", "a search of faces in a wider cell on the learned potential PET-MAD (63 atoms): 386 s on 16 vCPUs (AMD EPYC).", "r²SCAN relaxation of a slab, in VASP, 3 runs (63 to 64 atoms): 835 to 2,427 s each on 32 vCPUs (AMD EPYC).", "r²SCAN relaxation of a slab, from a shake, in VASP, 2 runs (63 to 64 atoms): 4,725 to 12,376 s each on 32 vCPUs (AMD EPYC, Intel Xeon).", "a search of a guest's sites on the learned potential PET-MAD (63 atoms): 75 s on 16 vCPUs (AMD EPYC).", "r²SCAN single point of the closed cell, in VASP, 3 runs (63 to 64 atoms): 1,991 to 9,877 s each on 32 vCPUs (AMD EPYC, Intel Xeon).", "r²SCAN single point of a slab, in VASP, 4 runs (63 to 64 atoms): 1,673 to 6,545 s each on 32 vCPUs (AMD EPYC, Intel Xeon).", "r²SCAN single point of a partly opened cut, in VASP, 12 runs (63 to 64 atoms): 2,941 to 5,108 s each on 32 vCPUs (AMD EPYC, Intel Xeon).", "PBEsol relaxation of the crystal, in VASP (1 atoms): 38 s on 16 vCPUs (AMD EPYC).", "PBEsol single point of the closed cell, in VASP, 2 runs (63 to 64 atoms): 3,018 to 3,652 s each on 32 vCPUs (AMD EPYC).", "PBEsol single point of a slab, in VASP, 4 runs (63 to 64 atoms): 1,354 to 3,163 s each on 32 vCPUs (AMD EPYC, Intel Xeon).", "PBEsol single point of a partly opened cut, in VASP, 2 runs (63 to 64 atoms): 2,579 to 3,822 s each on 32 vCPUs (AMD EPYC).", "RPBE relaxation of the crystal, in VASP (1 atoms): 43 s on 16 vCPUs (AMD EPYC).", "RPBE single point of the closed cell, in VASP, 2 runs (63 to 64 atoms): 4,303 to 14,489 s each on 32 vCPUs (AMD EPYC, Intel Xeon).", "RPBE single point of a slab, in VASP, 4 runs (63 to 64 atoms): 1,320 to 3,699 s each on 32 vCPUs (AMD EPYC, Intel Xeon).", "RPBE single point of a partly opened cut, in VASP, 2 runs (63 to 64 atoms): 2,456 to 3,234 s each on 32 vCPUs (AMD EPYC, Intel Xeon).", "r²SCAN+rVV10 single point of the closed cell, in VASP, 2 runs (63 to 64 atoms): 5,054 to 5,391 s each on 32 vCPUs (AMD EPYC).", "r²SCAN+rVV10 single point of a slab, in VASP, 4 runs (63 to 64 atoms): 1,326 to 5,353 s each on 32 vCPUs (AMD EPYC).", "r²SCAN+rVV10 single point of a partly opened cut, in VASP, 2 runs (63 to 64 atoms): 4,281 to 5,428 s each on 32 vCPUs (AMD EPYC).", "a search of a guest's sites under the faces on the learned potential PET-MAD (63 atoms): 27 s on 16 vCPUs (Intel Xeon).", "a search of a guest's sites in the crystal on the learned potential PET-MAD (63 atoms): 106 s on 16 vCPUs (Intel Xeon).", "r²SCAN relaxation of the crystal with its guest, in VASP, 2 runs (64 atoms): 1,946 to 2,763 s each on 32 vCPUs (AMD EPYC).", "r²SCAN relaxation of the crystal with its guest, from a shake, in VASP (64 atoms): 8,603 s on 32 vCPUs (AMD EPYC)."]}